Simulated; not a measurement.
{"material": "P-4m2 AlInAs₂(100) [zincblende (110)] on I-42d MgSiAs₂(101)", "family": "junctions of semiconductors and insulators", "design": {"substrate": "MgSiAs2", "film": "AlInAs2", "fit": 1}, "method": "One abrupt interface between two stoichiometric slabs in vacuum, at 0 K, with the film strained to the substrate. Indices are on the axes of each space group's standard setting. Each crystal was relaxed beforehand in r²SCAN+rVV10 in VASP. The learned potential PET-MAD ranked its faces and endings, and with D3 chose the arrangement, and but for magnetic metals and some other magnets set the film's thinning and inner displacements and each slab's far face, which DFT holds as they are. r²SCAN+rVV10 in our DFT code (PAW, 480 eV, dipole correction) relaxed up to 6 Å on each side of the interface, and the same atoms of each slab alone, for up to three pairs of endings. The values are those of the pair with the highest work of separation less the cost of its two cuts, which is the potential's less what the bare slabs gain in DFT. Band edges are those of the unstrained bulk crystals in HSE06, plus any spin–orbit shift from r²SCAN in VASP, lined up by the atoms' potentials in each slab's middle, and followed to the interface along any field there.", "check_against_measurements": {"summary": "The valence offsets were compared with published measurements on 103 pairs, whatever face was measured, and the conduction offsets on 40, many of them derived from measured gaps. They were 0.91 and 0.93 eV off (root mean square). Half of the valence offsets were within 0.38 eV, but 19 missed by over 1 eV, and the worst by 3.9 eV. Sorted afterwards, those with a face that is said to be made neutral by a partly filled plane, or with a warning of a field, did no better than predicting no change, and those with a gap of over 6 eV were about 1.2 eV off. The work and the dipole are unchecked. About a fifth of the library was added after this comparison: most of its magnets, ordered alloys and semimetals, every crystal of over 24 atoms, and those with Pr, Nd or a noble gas.", "properties": {"valence offset": {"bar": "missed, with a mean error in a change of 0.92 eV, against a bar of 0.35 and 1.76 for predicting no change", "least_change_taken_as_resolved": "0.95 eV"}, "conduction offset": {"bar": "missed, with a mean error in a change of 0.70 eV, against a bar of 0.35 and 1.42 for predicting no change", "least_change_taken_as_resolved": "0.95 eV"}}}, "known_limit": "Our DFT code often warns that a k-mesh, which is shifted off Γ, lacks the crystal's symmetry. For 107 bulk crystals with that warning, the HSE06 gaps were within 0.1 eV of VASP's. Its effect on the slabs is untested.", "warnings": ["Under this face, AlInAs₂'s ordered cell has planes with unlike shares of In and Al, where a random alloy's are alike. So its bare levels and the values belong to this ordering and ending, and needn't be the alloy's.", "AlInAs₂ is a small ordered cell, which stands for a crystal whose mixed atoms are usually disordered. Its gap and band edges may differ from a random one's by a few tenths of an eV.", "Nothing tests how far the two crystals would react in time, or whether this interface could be grown. Other faces, endings or oxygen contents can give very different values."], "caution": "Some of these results are doubtful; see the notes after them.", "substrate": {"formula": "MgSiAs2", "space_group": "I-42d", "lattice_lengths_A": [5.901, 5.901, 10.67], "face": "(101)", "cells_in_the_ending": 2, "outer_planes_before_relaxing": "Mg, As at 0.6 Å, Mg at 1.3 Å, As₂ at 2.1 Å", "on_the_relaxed_bare_face": "each element's outermost atom lies at a depth of 0.0 Å for As, 0.6 Å for Mg and 2.1 Å for Si", "hse06_gap_eV": 1.76, "r2scan_rvv10_gap_without_spin_orbit_coupling_eV": 1.47, "spin_orbit_coupling_included": true, "bare_ionisation_energy_eV": 5.25, "bare_electron_affinity_eV": 3.5}, "film": {"formula": "AlInAs2", "space_group": "P-4m2", "lattice_lengths_A": [4.14, 4.14, 5.898], "face": "(100)", "cells_in_the_ending": 1, "outer_planes_before_relaxing": "AlAs, InAs at 2.1 Å", "on_the_relaxed_bare_face": "each element's outermost atom lies at a depth of 0.0 Å for As, 0.8 Å for Al and 2.3 Å for In", "note": "The lattice lengths are the unstrained crystal's, and the bare levels the strained film's.", "hse06_gap_eV": 1.4, "r2scan_rvv10_gap_without_spin_orbit_coupling_eV": 1.22, "spin_orbit_coupling_included": true, "bare_ionisation_energy_eV": 5.41, "bare_electron_affinity_eV": 4.01}, "fit": "3 cells of AlInAs₂(100) on 2 of MgSiAs₂(101), with [001] along [010], in 71.9 Å² and 152 atoms; the film is strained by +0.0% and −1.8% in the plane and +0.5% along its normal", "values": {"valence_offset_eV": -0.07, "conduction_offset_eV": -0.43, "work_of_separation_J_per_m2": 0.95, "shortest_distance_across_A": 2.38, "interface_dipole_eV": 0.09, "alignment": "between types I and II, as the two valence edges are nearly level"}, "standard_errors": {}, "definitions": {"valence_offset_eV": "The film's valence edge less the substrate's.", "conduction_offset_eV": "The film's conduction edge less the substrate's.", "work_of_separation_J_per_m2": "The energy to part the interface into two relaxed slabs, with the film still strained.", "shortest_distance_across_A": "The shortest distance between an atom of the substrate and one of the film.", "interface_dipole_eV": "How far joining raises the film's levels against the substrate's, from where a common vacuum level puts them."}, "search": ["the learned potential PET-MAD, with D3's dispersion, relaxed 64 placings of 4 pairs of endings, and has a work of separation of 0.99 J/m² for this one", "MgSiAs₂(101) is made neutral by a partly filled outer plane, and ends, before relaxing and in 2 cells of its face, in Mg, As at 0.6 Å, Mg at 1.3 Å, As₂ at 2.1 Å", "AlInAs₂ ends, before relaxing and in one cell of its face, in AlAs, InAs at 2.1 Å", "AlInAs₂'s indices are on its ordered cell's axes, and its (100) is the (110) face of its parent zincblende"], "other_endings": ["in the same DFT with AlInAs₂ ending in InAs, AlAs at 2.1 Å, which ranks 0.07 J/m² behind: valence offset +0.00 eV, conduction offset −0.36 eV, dipole +0.03 eV and work of separation 0.88 J/m², with a bare ionisation energy of 5.29 eV for AlInAs₂ and As–Mg nearest across (its joined cell's furthest atom, of Mg, moved 1.30 Å; less sure, for a rearranged joined cell)", "in the same DFT with MgSiAs₂ ending in As, Mg₂ at 0.6 Å, As₂ at 1.5 Å, Si₂ at 1.9 Å and AlInAs₂ ending in InAs, AlAs at 2.1 Å, which ranks 0.27 J/m² behind: valence offset +0.55 eV, conduction offset +0.19 eV, dipole +0.56 eV and work of separation 0.77 J/m², with a bare ionisation energy of 5.28 eV for MgSiAs₂, a bare ionisation energy of 5.29 eV for AlInAs₂ and As–As nearest across (its joined cell's furthest atom, of Mg, moved 1.42 Å; less sure, for a rearranged joined cell and a rearranged bare slab)"], "bonding": "shortest distance across 2.38 Å (Al–As, the film's atom first); contacts within 1.17 times their covalent radii and 0.7 Å of both atoms' shortest: Al–As 2.8 per nm² at 2.38–2.60 Å, As–Mg 2.8 per nm² at 2.54 Å, As–Si 1.4 per nm² at 2.59 Å", "structure": {"cell_A": [[5.901, 0.0, 0.0], [0.0, 12.193, 0.0], [0.0, 0.0, 64.0]], "symbols": "Mg As Mg As As Si Si As As Si Si As As Mg Mg As As Mg Mg As As Si Si As As Si Si As As Mg Mg As As Mg Mg As As Si Si As As Si Si As As Mg Mg As As Mg Mg As As Si Si As As Si Si As As Mg Mg As As Mg Mg As As Si Si As As Si Si As As Mg As Mg In As Al As In As Al As In As Al As In As Al As In As Al As In As Al As In As Al As In As Al As In As Al As In As Al As In As Al As In As Al As In As Al As In As Al As In As Al As In As Al As In As Al As In As Al As", "substrate_atoms": 80, "positions_from_the_learned_potential_A": [[0.7, 9.88, 7.7], [1.97, 11.89, 6.86], [0.47, 1.37, 8.13], [4.25, 9.48, 8.63], [1.63, 3.75, 8.44], [2.98, 11.47, 8.9], [0.31, 5.35, 9.47], [1.26, 7.45, 9.39], [4.25, 1.16, 9.66], [5.79, 9.17, 10.38], [3.0, 3.05, 10.25], [1.5, 10.92, 10.74], [4.38, 4.93, 10.77], [0.04, 0.71, 11.62], [2.86, 6.97, 11.47], [4.6, 8.71, 12.31], [1.71, 2.65, 12.21], [2.95, 10.63, 12.88], [0.0, 4.53, 12.88], [4.43, 0.42, 13.72], [1.48, 6.52, 13.72], [2.95, 2.2, 14.17], [0.0, 8.29, 14.17], [1.26, 10.17, 14.82], [4.21, 4.08, 14.82], [0.0, 12.06, 15.47], [2.95, 5.96, 15.47], [1.48, 1.64, 15.92], [4.43, 7.74, 15.92], [0.0, 3.63, 16.76], [2.95, 9.72, 16.76], [4.64, 11.6, 17.4], [1.69, 5.51, 17.4], [2.95, 1.29, 18.05], [0.0, 7.39, 18.05], [4.43, 3.28, 18.88], [1.48, 9.37, 18.88], [2.95, 5.05, 19.34], [0.0, 11.15, 19.34], [1.26, 0.84, 19.98], [4.21, 6.93, 19.98], [0.0, 2.72, 20.63], [2.95, 8.82, 20.63], [1.48, 4.5, 21.09], [4.43, 10.59, 21.09], [0.0, 6.48, 21.92], [2.95, 0.38, 21.92], [4.64, 2.27, 22.57], [1.69, 8.36, 22.57], [2.95, 4.15, 23.21], [0.0, 10.24, 23.21], [4.43, 6.13, 24.04], [1.48, 0.03, 24.04], [2.95, 7.91, 24.5], [0.0, 1.81, 24.5], [1.26, 3.69, 25.15], [4.21, 9.79, 25.15], [0.0, 5.57, 25.79], [2.95, 11.67, 25.79], [1.48, 7.35, 26.25], [4.43, 1.26, 26.25], [0.0, 9.34, 27.08], [2.95, 3.24, 27.08], [4.66, 5.04, 27.79], [1.61, 11.36, 27.62], [2.95, 6.93, 28.31], [5.8, 0.88, 28.64], [4.26, 9.03, 28.98], [1.51, 2.87, 29.43], [2.85, 10.87, 29.49], [5.89, 4.64, 29.81], [1.2, 6.62, 30.18], [4.13, 0.33, 30.74], [5.83, 8.56, 30.65], [2.85, 2.27, 31.31], [1.08, 10.57, 30.93], [4.43, 4.13, 31.74], [2.99, 6.33, 32.05], [4.56, 8.31, 32.55], [3.24, 10.48, 32.36], [3.6, 1.99, 56.47], [5.0, 4.02, 57.14], [0.21, 4.02, 54.95], [1.58, 1.99, 54.87], [3.17, 1.99, 52.77], [4.81, 4.03, 52.81], [0.21, 4.03, 50.72], [1.57, 1.99, 50.71], [3.15, 2.0, 48.63], [4.78, 4.03, 48.64], [0.21, 4.03, 46.56], [1.57, 1.99, 46.55], [3.15, 2.0, 44.47], [4.78, 4.03, 44.47], [0.21, 4.03, 42.39], [1.57, 1.99, 42.39], [3.15, 2.0, 40.31], [4.78, 4.03, 40.31], [0.17, 4.02, 38.19], [1.61, 2.03, 38.13], [3.07, 2.08, 35.91], [4.78, 4.01, 36.01], [0.07, 4.07, 33.83], [1.6, 2.08, 33.55], [3.6, 6.06, 56.47], [5.0, 8.09, 57.14], [0.21, 8.09, 54.95], [1.58, 6.06, 54.87], [3.17, 6.06, 52.77], [4.81, 8.09, 52.81], [0.21, 8.09, 50.72], [1.57, 6.06, 50.71], [3.15, 6.06, 48.63], [4.78, 8.1, 48.64], [0.21, 8.09, 46.56], [1.57, 6.06, 46.55], [3.15, 6.06, 44.47], [4.78, 8.1, 44.47], [0.21, 8.09, 42.39], [1.57, 6.06, 42.39], [3.15, 6.06, 40.31], [4.78, 8.1, 40.31], [0.25, 8.06, 38.31], [1.58, 6.02, 38.24], [3.09, 6.02, 36.11], [4.75, 8.03, 36.35], [0.22, 8.12, 34.34], [1.48, 6.05, 34.06], [3.6, 10.12, 56.47], [5.0, 12.15, 57.14], [0.21, 12.15, 54.95], [1.58, 10.12, 54.87], [3.17, 10.12, 52.77], [4.81, 12.15, 52.81], [0.21, 12.15, 50.72], [1.57, 10.12, 50.71], [3.15, 10.12, 48.63], [4.78, 12.16, 48.64], [0.21, 12.15, 46.56], [1.57, 10.12, 46.55], [3.15, 10.12, 44.47], [4.78, 12.16, 44.47], [0.21, 12.15, 42.39], [1.57, 10.12, 42.39], [3.15, 10.12, 40.31], [4.78, 12.16, 40.31], [0.21, 0.03, 38.25], [1.53, 10.16, 38.3], [3.25, 10.12, 36.36], [4.75, 0.08, 36.15], [0.56, 12.19, 34.43], [1.67, 10.12, 34.33]], "relaxed_positions_A": [[0.7, 9.88, 7.7], [1.97, 11.89, 6.86], [0.47, 1.37, 8.13], [4.25, 9.48, 8.63], [1.63, 3.75, 8.44], [2.98, 11.47, 8.9], [0.31, 5.35, 9.47], [1.26, 7.45, 9.39], [4.25, 1.16, 9.66], [5.79, 9.17, 10.38], [3.0, 3.05, 10.25], [1.5, 10.92, 10.74], [4.38, 4.93, 10.77], [0.04, 0.71, 11.62], [2.86, 6.97, 11.47], [4.6, 8.71, 12.31], [1.71, 2.65, 12.21], [2.95, 10.63, 12.88], [0.0, 4.53, 12.88], [4.43, 0.42, 13.72], [1.48, 6.52, 13.72], [2.95, 2.2, 14.17], [0.0, 8.29, 14.17], [1.26, 10.17, 14.82], [4.21, 4.08, 14.82], [0.0, 12.06, 15.47], [2.95, 5.96, 15.47], [1.48, 1.64, 15.92], [4.43, 7.74, 15.92], [0.0, 3.63, 16.76], [2.95, 9.72, 16.76], [4.64, 11.6, 17.4], [1.69, 5.51, 17.4], [2.95, 1.29, 18.05], [0.0, 7.39, 18.05], [4.43, 3.28, 18.88], [1.48, 9.37, 18.88], [2.95, 5.05, 19.34], [0.0, 11.15, 19.34], [1.26, 0.84, 19.98], [4.21, 6.93, 19.98], [0.0, 2.72, 20.63], [2.95, 8.82, 20.63], [1.48, 4.5, 21.09], [4.43, 10.59, 21.09], [0.0, 6.48, 21.92], [2.95, 0.38, 21.92], [4.64, 2.27, 22.57], [1.69, 8.36, 22.57], [2.95, 4.15, 23.21], [0.0, 10.24, 23.21], [4.43, 6.13, 24.04], [1.48, 0.03, 24.04], [2.95, 7.91, 24.5], [0.0, 1.81, 24.5], [1.26, 3.69, 25.15], [4.21, 9.79, 25.15], [0.0, 5.57, 25.79], [2.95, 11.67, 25.79], [1.48, 7.35, 26.25], [4.43, 1.26, 26.25], [0.0, 9.34, 27.08], [2.95, 3.24, 27.08], [4.67, 5.04, 27.8], [1.61, 11.36, 27.62], [2.94, 6.91, 28.3], [5.8, 0.87, 28.65], [4.24, 9.02, 28.98], [1.51, 2.87, 29.45], [2.84, 10.85, 29.5], [5.9, 4.65, 29.82], [1.2, 6.62, 30.19], [4.15, 0.33, 30.75], [5.82, 8.57, 30.65], [2.87, 2.27, 31.31], [1.07, 10.58, 30.95], [4.44, 4.13, 31.74], [3.0, 6.33, 32.04], [4.56, 8.31, 32.56], [3.24, 10.47, 32.35], [3.59, 2.0, 56.49], [4.99, 4.03, 57.16], [0.2, 4.03, 54.97], [1.57, 2.0, 54.89], [3.16, 2.0, 52.79], [4.8, 4.03, 52.83], [0.2, 4.03, 50.74], [1.56, 2.0, 50.73], [3.14, 2.0, 48.65], [4.77, 4.04, 48.66], [0.2, 4.03, 46.58], [1.56, 2.0, 46.57], [3.14, 2.0, 44.49], [4.77, 4.04, 44.5], [0.2, 4.03, 42.41], [1.56, 2.0, 42.41], [3.14, 2.0, 40.33], [4.77, 4.04, 40.33], [0.17, 4.01, 38.2], [1.61, 2.02, 38.15], [3.06, 2.08, 35.92], [4.78, 4.01, 36.03], [0.08, 4.07, 33.84], [1.6, 2.07, 33.56], [3.59, 6.06, 56.49], [4.99, 8.09, 57.16], [0.2, 8.09, 54.97], [1.57, 6.06, 54.89], [3.16, 6.06, 52.79], [4.8, 8.09, 52.83], [0.2, 8.09, 50.74], [1.56, 6.06, 50.73], [3.14, 6.06, 48.65], [4.77, 8.1, 48.66], [0.2, 8.09, 46.58], [1.56, 6.06, 46.57], [3.14, 6.06, 44.49], [4.77, 8.1, 44.5], [0.2, 8.09, 42.41], [1.56, 6.06, 42.41], [3.14, 6.06, 40.33], [4.77, 8.1, 40.33], [0.24, 8.06, 38.32], [1.58, 6.02, 38.25], [3.09, 6.02, 36.11], [4.74, 8.03, 36.35], [0.22, 8.12, 34.34], [1.49, 6.05, 34.07], [3.59, 10.12, 56.49], [4.99, 12.16, 57.16], [0.2, 12.16, 54.97], [1.57, 10.12, 54.89], [3.16, 10.13, 52.79], [4.8, 12.16, 52.83], [0.2, 12.16, 50.74], [1.56, 10.12, 50.73], [3.14, 10.13, 48.65], [4.77, 12.16, 48.66], [0.2, 12.16, 46.58], [1.56, 10.12, 46.57], [3.14, 10.13, 44.49], [4.77, 12.16, 44.5], [0.2, 12.16, 42.41], [1.56, 10.12, 42.41], [3.14, 10.13, 40.33], [4.77, 12.16, 40.33], [0.2, 0.03, 38.25], [1.53, 10.16, 38.32], [3.25, 10.12, 36.37], [4.75, 0.08, 36.14], [0.55, 12.17, 34.4], [1.69, 10.11, 34.33]], "largest_force_eV_per_A": 0.026}, "notes_on_the_results": {"warnings": ["MgSiAs₂'s bare levels, and so the dipole, are those of its partly filled plane, and may be far from a real surface's. So may the line-up, where the crystals hardly bond.", "The joined cell has rearranged, moving an atom of Mg in MgSiAs₂ by 1.4 Å, and another search could end elsewhere."]}, "run_times": ["structure search with the learned potential PET-MAD and D3 (152 atoms): 555 s on 16 vCPUs (AMD EPYC).", "r²SCAN+rVV10 potentials and edges of a bulk crystal in our DFT code, 2 runs (4 to 8 atoms): 4 to 14 s each on 16 vCPUs (AMD EPYC, Intel Xeon).", "HSE06 band edges of a bulk crystal in our DFT code, 2 runs (4 to 8 atoms): 7 to 16 s each on 16 vCPUs (AMD EPYC).", "r²SCAN+rVV10 relaxation of a slab in our DFT code, 7 runs (72 to 152 atoms): 55 to 654 s each on 16 vCPUs (AMD EPYC).", "r²SCAN+rVV10 single point of a slab in our DFT code, 7 runs (72 to 152 atoms): 44 to 356 s each on 16 vCPUs (AMD EPYC, Intel Xeon)."]}